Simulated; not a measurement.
{"title": "Diffusion of N through Ir, as an interstitial", "series": ["Light impurities in Ir, between the sites", "N in elemental metals, between the sites"], "method": "Plane-wave PAW DFT in VASP 6.6.1, in a neutral periodic cell of the ideal crystal, of fixed size, with no spin–orbit coupling. The supercells have no spin, though PBEsol tested the guest's main structures for a moment. The learned potentials PET-OMat-S 1.0 and PET-MAD-S 1.6 proposed structures and shaped the optimiser's steps, and give none of the values. r²SCAN relaxed them with quicker settings: a coarse 2×2×2 k-mesh, a smearing of 0.2 eV, a cutoff of 400 eV, and softer PAW datasets, some with fewer semicore shells. Those also gave the guest's force constants, by central differences with the host held still. Its final energies are single points at 500 eV, with the recommended or harder datasets, on a 5×5×5 mesh in the coarse mesh's density (Harris's energy), extrapolated from a smearing of 0.1 eV to none. For those each structure was given any symmetry that it had within 0.1 Å, and stretched to those datasets' lattice, which was relaxed at 800 eV. r²SCAN+rVV10, PBEsol and RPBE gave single points at those structures on the coarse mesh, stretched to each one's own lattice (for r²SCAN+rVV10 only to first order, by the pressure), and take r²SCAN's correction for the mesh and its force constants. Each relaxed its own gases and elements.", "search": "Between them the potentials found 6 forms and tried 45 paths. r²SCAN's runs on those that could matter numbered 3 for single points, 1 for relaxations and 1 for searches for saddles. Each new saddle that converged was followed down to its ends. Twenty random cases were searched again, harder and from another seed but with the same potentials. They gave no path that was over 0.02 eV (1%) lower. The guest may push out a host atom that stays near, but the crystal has no other defect. In a real film, grain boundaries are often much faster than the lattice.", "definitions": "A migration barrier is the highest saddle of the lowest path found on which the guest can travel without end in those directions, over its lowest form. Directions are on the conventional cell's three axes. The diffusivity is a lone interstitial's, from harmonic transition-state theory for each hop found, summed over the crystal's network of them. It counts only the guest's own vibrations, and leaves out the host's, tunnelling, recrossing, expansion, melting and changes of phase. The theory fails where a barrier is under a few kT, and an error of 0.1 eV is 0.75 decades at 400 °C. The activation energy and D₀ are those of the tangent to ln D against 1/kT. The permeability is the interstitials' steady flux times a film's thickness, with 1 bar of each named gas on one side and no guest on the other. It assumes a dilute solution, surfaces in equilibrium with the gases, and that no compound of the guest forms, so under a reactive gas it's only a coefficient, to be scaled down to the guest's real activity. A relaxation volume is the defect's swelling of the crystal at a fixed shape: the rise in the cell's pressure times its volume, over the bulk modulus for an even scaling of the perfect crystal. A free crystal's can differ much where the crystal is anisotropic or its atoms shift under pressure, and a small one even in sign. The strain energy is roughly what the even swelling would release, and hasn't been taken off.", "known_errors": "The main method was set against measurements of B, C, N or O in metals, few of which are the metals of chips: 17 activation energies were off by 11% on average (0.16 eV, at worst 0.59, and 8 too high), and their changes between hosts by 43%, with the right sign in 26 of the 27 large ones; 14 diffusivities were off by 1.3 decades on average (at worst 2.8, and 2 too high). That missed our marks for the diffusivities. Any other quantity here is unchecked. In tests, a still finer mesh moved barriers by up to 0.04 eV (3%) in eight cases, harder datasets at 600 eV by up to 0.01 eV (1%) in six, and a self-consistent density by as much in five. The fine mesh's own correction can be 0.2 eV (about 10%), so the path that the coarse one chose may not be quite the lowest. The cell's size wasn't tested. Relaxation volumes come from the coarse mesh, and were up to 12% off for five interstitials, and probably about 20% for copper's vacancy, though one doubtful test gave 50%. A hop that seemed to lie well under the highest had only one single point, which can miss its top.", "host": {"name": "Ir", "structure": "face-centred cubic", "space_group": "Fm-3m (225)", "r²SCAN lattice constants, Å": [3.853, 3.853, 3.853], "r²SCAN bulk modulus, under a uniform stretch with no relaxation, GPa": 378, "supercell": "108 sites, about 12 Å or more from their images"}, "traps": "In r²SCAN, a vacancy binds this guest by 0.81 eV. Such traps lower the effective diffusivity, but not the steady permeation by interstitials.", "values": {"migration barrier in all three dimensions, eV": {"static": {"r²SCAN": 2.27, "r²SCAN+rVV10": 2.28, "PBEsol": 2.17, "RPBE": 2.07}, "with zero-point energies": {"r²SCAN": 2.23, "r²SCAN+rVV10": 2.23, "PBEsol": 2.13, "RPBE": 2.03}}, "agreement": "r²SCAN, r²SCAN+rVV10, PBEsol and RPBE put the lowest static barrier from 2.07 to 2.28 eV, a spread of 9% of r²SCAN's value.", "diffusivity": {"log₁₀ D, with D in m²/s": {"100 °C": {"r²SCAN": -36.6, "r²SCAN+rVV10": -36.7, "PBEsol": -35.3, "RPBE": -33.9}, "400 °C": {"r²SCAN": -23.1, "r²SCAN+rVV10": -23.1, "PBEsol": -22.3, "RPBE": -21.6}, "800 °C": {"r²SCAN": -16.7, "r²SCAN+rVV10": -16.8, "PBEsol": -16.3, "RPBE": -15.8}}, "activation energy at 400 °C, eV": {"r²SCAN": 2.26, "r²SCAN+rVV10": 2.27, "PBEsol": 2.16, "RPBE": 2.06}, "log₁₀ D₀ at 400 °C, with D₀ in m²/s": {"r²SCAN": -6.1, "r²SCAN+rVV10": -6.1, "PBEsol": -6.1, "RPBE": -6.1}}, "log₁₀ of the permeability, in atoms m⁻¹ s⁻¹": {"under N₂": {"100 °C": {"r²SCAN": -52.5, "r²SCAN+rVV10": -51.9, "PBEsol": -49.8, "RPBE": -52.4}, "400 °C": {"r²SCAN": -21.0, "r²SCAN+rVV10": -20.6, "PBEsol": -19.5, "RPBE": -21.0}, "800 °C": {"r²SCAN": -6.3, "r²SCAN+rVV10": -6.1, "PBEsol": -5.4, "RPBE": -6.3}}, "under NH₃ and H₂": {"100 °C": {"r²SCAN": -55.7, "r²SCAN+rVV10": -55.2, "PBEsol": -56.3, "RPBE": -53.5}, "400 °C": {"r²SCAN": -20.2, "r²SCAN+rVV10": -19.9, "PBEsol": -20.6, "RPBE": -19.0}, "800 °C": {"r²SCAN": -3.6, "r²SCAN+rVV10": -3.4, "PBEsol": -3.8, "RPBE": -2.8}}}}, "the lowest form, in r²SCAN": {"form": "The guest lies 1.67 Å from the nearest site, which is one of Ir.", "guest's nearest atoms' distances, Å": {"Ir": [1.91, 1.91, 1.91, 1.91]}, "guest's Bader charge, e": -0.85, "guest's Bader volume, Å³": 6.9, "quanta of the guest's vibrations, meV": [90, 90, 90], "relaxation volume, Å³": 11.4, "strain energy of the fixed cell, eV": 0.1, "atoms around the guest (x y z from it, Å)": "Ir 1.10 1.10 1.10; Ir -1.10 -1.10 1.10; Ir 1.10 -1.10 -1.10; Ir -1.10 1.10 -1.10; Ir 0.97 0.97 -2.90; Ir -0.97 -0.97 -2.90; Ir 0.97 -0.97 2.90; Ir -0.97 0.97 2.90; Ir -2.90 0.97 0.97; Ir 2.90 -0.97 0.97; Ir 0.97 -2.90 0.97; Ir -0.97 2.90 0.97; Ir -2.90 -0.97 -0.97; Ir 2.90 0.97 -0.97; Ir 0.97 2.90 -0.97; Ir -0.97 -2.90 -0.97"}, "the highest saddle for travel in all three dimensions, in r²SCAN": {"on a hop in which": "the guest moves 1.67 Å", "form": "The guest lies 1.62 Å from the nearest site, which is one of Ir.", "guest's nearest atoms' distances, Å": {"Ir": [1.86, 1.86, 1.86]}, "guest's Bader charge, e": -0.84, "guest's Bader volume, Å³": 6.8, "quanta of the guest's vibrations across the path, meV": [89, 89], "relaxation volume, Å³": 11.7, "strain energy of the fixed cell, eV": 0.11, "atoms around the guest (x y z from it, Å)": "Ir 1.72 0.50 0.50; Ir -0.50 -1.72 0.50; Ir -0.50 0.50 -1.72; Ir -0.42 0.42 2.40; Ir -2.40 0.42 0.42; Ir -0.42 2.40 0.42; Ir 1.53 -1.53 -1.53; Ir 1.52 -1.52 2.36; Ir -2.36 -1.52 -1.52; Ir 1.52 2.36 -1.52"}, "path": {"about": "These hops can be repeated without end, with any steps between forms that differ by under 0.35 Å, which are taken to have no barrier and aren't listed. Energies here are r²SCAN's with the quicker settings, which can be 0.1 eV or more off, over form A, which is the lowest. A form with no energy wasn't fully relaxed in DFT, and its shape may be a learned potential's.", "forms": {"A": {"energy, eV": 0.0, "form": "The guest lies 1.67 Å from the nearest site, which is one of Ir.", "guest's nearest atoms' distances, Å": {"Ir": [1.91, 1.91, 1.91, 1.91]}}, "B": {"energy, eV": null, "form": "The guest lies 1.92 Å from the nearest site, which is one of Ir.", "guest's nearest atoms' distances, Å": {"Ir": [2.05, 2.05, 2.05, 2.05, 2.06, 2.06]}}}, "hops": [{"from": "A", "to": "B", "in which": "the guest moves 1.67 Å", "top, eV": 2.13}, {"from": "B", "to": "A", "in which": "the guest moves 1.67 Å", "top, eV": 2.13}]}, "run_times": ["a perfect crystal, relaxed in r²SCAN in VASP, 3 runs (1 atoms): 59 to 123 s each on 32 vCPUs (AMD EPYC, Intel Xeon).", "a perfect crystal, relaxed in PBEsol in VASP, 2 runs (1 atoms): 42 to 45 s each on 32 vCPUs (AMD EPYC).", "a perfect crystal, relaxed in RPBE in VASP, 2 runs (1 atoms): 52 to 57 s each on 32 vCPUs (AMD EPYC).", "a perfect crystal, relaxed in r²SCAN+rVV10 in VASP, 2 runs (1 atoms): 91 to 92 s each on 32 vCPUs (AMD EPYC).", "a reference gas, relaxed in r²SCAN in VASP, with its vibrations, 3 runs (2 to 4 atoms): 197 to 542 s each on 16 vCPUs (AMD EPYC).", "a reference gas, relaxed in PBEsol in VASP, with its vibrations, 3 runs (2 to 4 atoms): 131 to 211 s each on 16 vCPUs (AMD EPYC).", "a reference gas, relaxed in RPBE in VASP, with its vibrations, 3 runs (2 to 4 atoms): 90 to 210 s each on 16 vCPUs (AMD EPYC).", "a reference gas, relaxed in r²SCAN+rVV10 in VASP, with its vibrations, 3 runs (2 to 4 atoms): 550 to 1,448 s each on 16 vCPUs (AMD EPYC).", "single points in r²SCAN and r²SCAN+rVV10 in VASP, with Bader charges by critic2, and r²SCAN's levels on the fine mesh, 3 runs (108 to 109 atoms): 2,092 to 2,784 s each on 32 vCPUs (AMD EPYC, Intel Xeon).", "a PBEsol single point in VASP, on the coarse mesh, 3 runs (108 to 109 atoms): 671 to 786 s each on 16 vCPUs (AMD EPYC, Intel Xeon).", "a RPBE single point in VASP, on the coarse mesh, 3 runs (108 to 109 atoms): 910 to 2,253 s each on 16 vCPUs (AMD EPYC).", "a search for forms and paths with the learned potential PET-OMat-S 1.0, which only proposes structures (109 atoms): 405 s on 8 vCPUs (AMD EPYC).", "a search for forms and paths with the learned potential PET-MAD-S 1.6, which only proposes structures (109 atoms): 909 s on 8 vCPUs (AMD EPYC).", "the choice of the next runs, with any further paths from the learned potential PET-OMat-S 1.0, 3 runs: 1 to 2 s each on 4 vCPUs (AMD EPYC, Intel Xeon).", "a r²SCAN single point in VASP, to screen a proposed structure, 3 runs (109 atoms): 771 to 1,365 s each on 16 vCPUs (AMD EPYC).", "a r²SCAN relaxation in VASP, with the guest's force constants (109 atoms): 3,369 s on 32 vCPUs (AMD EPYC).", "a r²SCAN search for a saddle in VASP, with the guest's force constants and a descent to its ends (109 atoms): 6,615 s on 32 vCPUs (AMD EPYC).", "PBEsol single points in VASP, with and without spin, 2 runs (109 atoms): 2,899 to 3,709 s each on 16 vCPUs (AMD EPYC)."]}